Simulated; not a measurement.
{"series": "added HX (3.5 per nm², or 5/7 for each (1×1) cell of the unreconstructed face), on bare α-quartz SiO₂(0001), closed by siloxane bridges", "what_changes": "the halogen X", "about": "These values are gathered from the members' own records, and the series may have further members that aren't given here. A pair of members is compared in the methods that have both. The methods disagree on it if two put it in opposite orders, each by more than any stated margin, and it's otherwise too close to tell if one is within that margin. Signs are counted likewise. A percentage is null where the mean size is within the margin. Agreement between methods doesn't show that they're right.", "quantities": [{"quantity": "the mean energy of HX(g) → HX(surface, split or whole), in eV", "methods_and_checks": ["r²SCAN+rVV10, on the lowest structures that a search on learned potentials and DFT's relaxations found. A mean or a change counts from the starting surface. RPBE, rev-vdW-DF2 and HSE06 are single points on the r²SCAN+rVV10 structures and lattice, and of those only rev-vdW-DF2 has dispersion. The cell keeps the untreated lattice, so a modified layer can be strained. Energies have no zero-point, thermal or spin–orbit terms, and none is a barrier. These values haven't been checked against measurements."], "members": [{"member": "F", "note": "Back bonds broken in the cell: 22. Added atoms that lie beneath a neighbour, other than H on N, O or a halogen: 0. Atoms other than H, N, O, S and halogens that lie over 1.2 Å from the starting places that they best match: 14 Si (up to 3.0 Å). With so many moved, another matching of the atoms could give far fewer broken and new bonds. Still whole: 0 of the 5 HF. New bonds among the surface's own atoms: 17 Si–O.", "r²SCAN+rVV10": -1.31, "RPBE": -1.1, "rev-vdW-DF2": -1.27, "HSE06": -1.11}, {"member": "Cl", "note": "Back bonds broken in the cell: 20. Added atoms that lie beneath a neighbour, other than H on N, O or a halogen: 0. Atoms other than H, N, O, S and halogens that lie over 1.2 Å from the starting places that they best match: 14 Si (up to 3.0 Å). With so many moved, another matching of the atoms could give far fewer broken and new bonds. Still whole: 0 of the 5 HCl. New bonds among the surface's own atoms: 15 Si–O.", "r²SCAN+rVV10": -0.76, "RPBE": -0.52, "rev-vdW-DF2": -0.77, "HSE06": -0.53}, {"member": "Br", "note": "Back bonds broken in the cell: 20. Added atoms that lie beneath a neighbour, other than H on N, O or a halogen: 0. Atoms other than H, N, O, S and halogens that lie over 1.2 Å from the starting places that they best match: 14 Si (up to 3.0 Å). With so many moved, another matching of the atoms could give far fewer broken and new bonds. Still whole: 0 of the 5 HBr. New bonds among the surface's own atoms: 15 Si–O.", "r²SCAN+rVV10": -0.7, "RPBE": -0.43, "rev-vdW-DF2": -0.72, "HSE06": -0.45}], "agreement": {"margin": 0.03, "all methods": {"on_each_member's_sign": {"agree": 3, "disagree": 0}, "on_each_pair's_order": {"agree": 3, "disagree": 0}}, "RPBE against r²SCAN+rVV10": {"on_each_member's_sign": {"agree": 3, "disagree": 0}, "on_each_pair's_order": {"agree": 3, "disagree": 0}, "mean_difference": 0.24, "mean_absolute_difference_as_percent_of_the_mean_size": 26.0, "mean_absolute_difference_in_changes_between_members_as_percent_of_their_mean_size": 9.8}, "rev-vdW-DF2 against r²SCAN+rVV10": {"on_each_member's_sign": {"agree": 3, "disagree": 0}, "on_each_pair's_order": {"agree": 3, "disagree": 0}, "mean_difference": 0.00333, "mean_absolute_difference_as_percent_of_the_mean_size": 2.5, "mean_absolute_difference_in_changes_between_members_as_percent_of_their_mean_size": 9.8}, "HSE06 against r²SCAN+rVV10": {"on_each_member's_sign": {"agree": 3, "disagree": 0}, "on_each_pair's_order": {"agree": 3, "disagree": 0}, "mean_difference": 0.227, "mean_absolute_difference_as_percent_of_the_mean_size": 24.5, "mean_absolute_difference_in_changes_between_members_as_percent_of_their_mean_size": 8.2}}}, {"quantity": "the rise of the vacuum level over the slab's inside, in eV", "methods_and_checks": ["r²SCAN+rVV10, on the lowest structures that a search on learned potentials and DFT's relaxations found. A mean or a change counts from the starting surface. RPBE, rev-vdW-DF2 and HSE06 are single points on the r²SCAN+rVV10 structures and lattice, and of those only rev-vdW-DF2 has dispersion. The cell keeps the untreated lattice, so a modified layer can be strained. Energies have no zero-point, thermal or spin–orbit terms, and none is a barrier. These values haven't been checked against measurements. A rebuilt layer's shift of levels depends on the structure that its search ended in, which all the methods share. In 76 such layers a second search moved it by a mean 22% (0.24 eV) in r²SCAN+rVV10, and by up to 2 eV, with a change of sign. It moved 78 plain overlayers' shifts by a mean 4%, and seven of those by 0.05 to 0.5 eV."], "members": [{"member": "F", "r²SCAN+rVV10": -0.36, "RPBE": -0.32, "rev-vdW-DF2": -0.36, "HSE06": -0.35}, {"member": "Cl", "r²SCAN+rVV10": -0.59, "RPBE": -0.52, "rev-vdW-DF2": -0.6, "HSE06": -0.61}, {"member": "Br", "r²SCAN+rVV10": -0.59, "RPBE": -0.54, "rev-vdW-DF2": -0.62, "HSE06": -0.62}], "agreement": {"margin": 0.03, "all methods": {"on_each_member's_sign": {"agree": 3, "disagree": 0}, "on_each_pair's_order": {"agree": 2, "disagree": 0, "too_close_to_tell": 1}}, "RPBE against r²SCAN+rVV10": {"on_each_member's_sign": {"agree": 3, "disagree": 0}, "on_each_pair's_order": {"agree": 2, "disagree": 0, "too_close_to_tell": 1}, "mean_difference": 0.0533, "mean_absolute_difference_as_percent_of_the_mean_size": 10.4, "mean_absolute_difference_in_changes_between_members_as_percent_of_their_mean_size": 13.0}, "rev-vdW-DF2 against r²SCAN+rVV10": {"on_each_member's_sign": {"agree": 3, "disagree": 0}, "on_each_pair's_order": {"agree": 2, "disagree": 0, "too_close_to_tell": 1}, "mean_difference": -0.0133, "mean_absolute_difference_as_percent_of_the_mean_size": 2.6, "mean_absolute_difference_in_changes_between_members_as_percent_of_their_mean_size": 13.0}, "HSE06 against r²SCAN+rVV10": {"on_each_member's_sign": {"agree": 3, "disagree": 0}, "on_each_pair's_order": {"agree": 2, "disagree": 0, "too_close_to_tell": 1}, "mean_difference": -0.0133, "mean_absolute_difference_as_percent_of_the_mean_size": 3.9, "mean_absolute_difference_in_changes_between_members_as_percent_of_their_mean_size": 17.4}}}, {"quantity": "the energy to take off H₂O(g), in eV", "methods_and_checks": ["r²SCAN+rVV10. Each value is one local removal from the lowest structure that a search found, with ligands from within 5 Å. What stays behind was only relaxed, so a value is an upper bound, and can jump by several eV between members with the atom that was within reach and how well its hole heals. All the methods share those structures, so their agreement doesn't make such a jump a trend in etching. None has been checked against a measurement. RPBE, rev-vdW-DF2 and HSE06 are single points on the r²SCAN+rVV10 structures and lattice, and of those only rev-vdW-DF2 has dispersion. The cell keeps the untreated lattice, so a modified layer can be strained. Energies have no zero-point, thermal or spin–orbit terms, and none is a barrier."], "members": [{"member": "F", "note": "Bonds cut: 1 Si–O and 1 O–H. It had 1 of its 2 ligands, and took 1 from other atoms.", "r²SCAN+rVV10": 1.62, "RPBE": 1.06, "rev-vdW-DF2": 1.45, "HSE06": 1.38}, {"member": "Cl", "note": "Bonds cut: 1 O–H and 1 Si–O. It had 1 of its 2 ligands, and took 1 from other atoms.", "r²SCAN+rVV10": 1.53, "RPBE": 0.76, "rev-vdW-DF2": 1.34, "HSE06": 1.22}, {"member": "Br", "note": "Bonds cut: 1 Si–O and 1 O–H. It had 1 of its 2 ligands, and took 1 from other atoms.", "r²SCAN+rVV10": 1.59, "RPBE": 0.76, "rev-vdW-DF2": 1.38, "HSE06": 1.25}], "agreement": {"margin": 0.03, "all methods": {"on_each_member's_sign": {"agree": 3, "disagree": 0}, "on_each_pair's_order": {"agree": 1, "disagree": 0, "too_close_to_tell": 2}}, "RPBE against r²SCAN+rVV10": {"on_each_member's_sign": {"agree": 3, "disagree": 0}, "on_each_pair's_order": {"agree": 1, "disagree": 0, "too_close_to_tell": 2}, "mean_difference": -0.72, "mean_absolute_difference_as_percent_of_the_mean_size": 45.6, "mean_absolute_difference_in_changes_between_members_as_percent_of_their_mean_size": 300.0}, "rev-vdW-DF2 against r²SCAN+rVV10": {"on_each_member's_sign": {"agree": 3, "disagree": 0}, "on_each_pair's_order": {"agree": 2, "disagree": 0, "too_close_to_tell": 1}, "mean_difference": -0.19, "mean_absolute_difference_as_percent_of_the_mean_size": 12.0, "mean_absolute_difference_in_changes_between_members_as_percent_of_their_mean_size": 44.4}, "HSE06 against r²SCAN+rVV10": {"on_each_member's_sign": {"agree": 3, "disagree": 0}, "on_each_pair's_order": {"agree": 1, "disagree": 0, "too_close_to_tell": 2}, "mean_difference": -0.297, "mean_absolute_difference_as_percent_of_the_mean_size": 18.8, "mean_absolute_difference_in_changes_between_members_as_percent_of_their_mean_size": 111.1}}}]}